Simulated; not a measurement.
{"material": "amorphous Si₅₉Al₂₁Ta₂₀ oxide", "family": "silicate, aluminate and oxynitride glasses", "design": {"Al": 21, "Mg": 0, "Sr": 0, "La": 0, "Y": 0, "Sc": 0, "Ta": 20, "Ti": 0, "nitrogen": 0}, "nominal_atomic_percent": {"Si": 19.7, "Al": 7.01, "Ta": 6.68, "O": 66.61}, "method": "One small cell of this glass, which a learned potential quenched from the melt. r²SCAN in the DFT code relaxed the atoms without spin, in a cell whose volume the potential had set, and HSE06 was run on the result. A gap lies between a cell's highest filled and lowest empty levels at Γ, so tail and defect states count. The formation energy is from the elements' crystals and O₂ and N₂ molecules, with no correction. The quench is many orders of magnitude faster than any real melt's, and the glass has no hydrogen or pores, so a deposited film may be denser or lighter. This composition may crystallise or unmix when it is really melted.", "check_against_measurements": "None of these values has been checked against measurements.", "atoms_in_the_cell": {"Al": 5, "O": 52, "Si": 16, "Ta": 5}, "shows_crystalline_order": false, "formation_energy_ev_per_atom": -2.941, "r2scan_gap_ev": 3.676, "hse06_gap_ev": 4.856, "relaxation": {"converged": true, "steps": 8, "energy_change_ev": -0.129, "largest_force_left_ev_per_angstrom": 0.013}, "structure_from_the_learned_potential": {"cubic_cell_side_angstrom": 10.616, "positions_angstrom": {"Al": [[2.231, 5.123, 9.021], [8.948, 4.007, 2.288], [6.127, 2.641, 1.177], [3.288, 8.123, 8.81], [7.981, 5.083, 7.329]], "O": [[0.674, 4.406, 9.215], [6.947, 8.783, 9.665], [5.041, 2.591, 7.785], [3.305, 5.808, 4.708], [2.971, 9.513, 9.751], [4.121, 0.825, 6.085], [9.617, 4.888, 3.634], [1.962, 6.977, 9.36], [3.118, 7.425, 2.504], [0.3, 8.873, 10.585], [9.604, 0.287, 1.145], [5.774, 0.22, 8.494], [9.625, 4.116, 0.714], [6.224, 8.598, 7.13], [7.971, 9.099, 2.682], [8.449, 7.029, 7.252], [7.453, 7.682, 5.006], [10.081, 6.449, 10.213], [6.445, 5.83, 6.816], [7.025, 6.608, 2.752], [0.052, 8.022, 8.103], [3.828, 1.355, 9.834], [8.684, 4.651, 8.821], [3.176, 8.634, 7.119], [4.893, 5.547, 1.635], [10.39, 6.37, 5.854], [7.141, 4.158, 1.752], [8.742, 2.487, 3.246], [2.583, 4.818, 2.286], [6.747, 1.159, 1.927], [1.225, 4.35, 5.2], [3.731, 3.376, 5.617], [3.271, 4.621, 10.312], [4.491, 3.044, 1.545], [9.848, 9.041, 6.014], [9.381, 1.542, 6.388], [10.376, 0.294, 9.053], [6.79, 6.424, 0.156], [6.283, 2.333, 10.101], [2.707, 5.123, 7.334], [3.061, 9.592, 4.153], [1.473, 0.654, 0.349], [1.242, 0.109, 6.501], [8.132, 0.437, 4.447], [8.213, 10.125, 7.79], [1.024, 6.474, 3.615], [5.587, 8.779, 3.664], [3.628, 10.533, 1.518], [5.279, 8.434, 1.063], [6.237, 2.279, 5.428], [4.74, 7.357, 9.297], [8.358, 3.961, 6.024]], "Si": [[0.428, 7.576, 9.634], [9.902, 7.61, 6.726], [2.555, 6.106, 3.275], [5.891, 7.731, 10.335], [3.759, 4.43, 1.204], [9.893, 4.821, 9.894], [6.955, 7.31, 6.492], [6.478, 5.684, 1.56], [0.095, 10.503, 10.603], [0.176, 5.453, 4.553], [3.005, 0.215, 0.022], [5.255, 1.649, 9.093], [4.79, 2.322, 6.214], [2.749, 4.675, 5.796], [7.038, 8.045, 3.498], [6.783, 9.614, 8.288]], "Ta": [[8.27, 0.375, 2.56], [8.127, 2.328, 5.132], [4.12, 8.99, 2.504], [2.89, 10.043, 5.949], [9.969, 10.601, 7.213]]}}, "structure_relaxed_by_dft": {"cubic_cell_side_angstrom": 10.616, "positions_angstrom": {"Al": [[2.218, 5.1, 8.992], [8.951, 4.049, 2.32], [6.133, 2.655, 1.149], [3.307, 8.109, 8.822], [7.938, 5.057, 7.39]], "O": [[0.647, 4.419, 9.204], [6.931, 8.824, 9.71], [5.024, 2.602, 7.789], [3.322, 5.778, 4.657], [3.0, 9.513, 9.751], [4.107, 0.824, 6.09], [9.587, 4.924, 3.69], [1.949, 6.979, 9.327], [3.104, 7.399, 2.464], [0.328, 8.898, 10.572], [9.633, 0.291, 1.16], [5.751, 0.223, 8.482], [9.646, 4.174, 0.756], [6.258, 8.593, 7.157], [7.919, 9.101, 2.663], [8.465, 6.992, 7.249], [7.439, 7.668, 5.013], [10.053, 6.483, 10.164], [6.423, 5.831, 6.848], [6.975, 6.607, 2.774], [0.038, 8.109, 8.086], [3.84, 1.36, 9.859], [8.637, 4.639, 8.885], [3.232, 8.634, 7.116], [4.882, 5.548, 1.544], [10.459, 6.423, 5.845], [7.142, 4.18, 1.748], [8.713, 2.513, 3.267], [2.583, 4.796, 2.227], [6.782, 1.176, 1.908], [1.242, 4.362, 5.18], [3.758, 3.374, 5.591], [3.282, 4.569, 10.252], [4.499, 3.033, 1.523], [9.777, 9.064, 6.007], [9.415, 1.534, 6.383], [10.396, 0.339, 9.059], [6.84, 6.453, 0.167], [6.301, 2.341, 10.076], [2.726, 5.123, 7.306], [3.022, 9.523, 4.183], [1.491, 0.67, 0.355], [1.231, 0.029, 6.502], [8.143, 0.429, 4.426], [8.216, 10.162, 7.846], [1.034, 6.446, 3.563], [5.563, 8.793, 3.696], [3.637, 10.495, 1.522], [5.259, 8.385, 1.098], [6.25, 2.242, 5.444], [4.765, 7.349, 9.313], [8.312, 3.927, 6.077]], "Si": [[0.424, 7.6, 9.612], [9.895, 7.627, 6.718], [2.562, 6.064, 3.23], [5.906, 7.733, 10.358], [3.756, 4.41, 1.15], [9.882, 4.841, 9.911], [6.966, 7.298, 6.514], [6.464, 5.694, 1.545], [0.117, 10.522, 10.606], [0.198, 5.473, 4.554], [3.017, 0.212, 0.029], [5.248, 1.653, 9.097], [4.791, 2.313, 6.219], [2.77, 4.673, 5.77], [7.002, 8.046, 3.509], [6.78, 9.624, 8.315]], "Ta": [[8.271, 0.362, 2.56], [8.137, 2.315, 5.153], [4.095, 8.958, 2.517], [2.897, 10.023, 5.963], [9.969, 10.587, 7.235]]}}, "run_times": ["a learned potential's quench at 7 K/ps in LAMMPS, 4 melts to a run, 4 runs (398 to 401 atoms): 2,603 to 5,820 s each on 4 vCPUs (AMD EPYC, Intel Xeon).", "a learned potential's quench of 6 small cells in LAMMPS (78 atoms): 349 s on 4 vCPUs (AMD EPYC).", "r²SCAN relaxation, 6 runs (78 to 83 atoms): 34 to 67 s each on 16 vCPUs (AMD EPYC, Intel Xeon).", "r²SCAN single point, 6 runs (78 to 83 atoms): 6 to 12 s each on 16 vCPUs (AMD EPYC, Intel Xeon).", "HSE06 single point, 6 runs (78 to 83 atoms): 13 to 35 s each on 16 vCPUs (AMD EPYC, Intel Xeon)."]}